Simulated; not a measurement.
{"series": "Reactions with HBr in the gas: protolysis, by its H–Br, at a precursor's F", "what_changes": "the precursor, which may be a fragment of one or the product of its earlier exchanges, and may never have been made", "about": "These values are gathered from the members' own records, and the series may have further members that aren't given here. A pair of members is compared in the methods that have both. The methods disagree on it if two put it in opposite orders, each by more than any stated margin, and it's otherwise too close to tell if one is within that margin. Signs are counted likewise. A percentage is null where the mean size is within the margin. Agreement between methods doesn't show that they're right.", "quantities": [{"quantity": "the reaction's enthalpy at 298 K, in kJ/mol", "methods_and_checks": ["Single points in def2-TZVPD in PySCF, on ωB97X-D3(BJ) structures (or in a few cases ωB97X-V's) that the learned potential OrbMol-v2 proposed, with harmonic thermal terms. Each is one reaction of free molecules in the gas, which was listed by rule, and the pair may react faster in another way. Against measurements on small molecules, ωB97M-V missed three of our five marks. Its reaction enthalpies are off by 7 kJ/mol on average (8%) in 27 cases with no transition metal, which passed, and by 20 (24%) in 14 with one, which missed. Its 16 rates of abstraction are off threefold on average, which passed. Its 12 other rates are off twentyfold, and their changes between like cases by 106%, which missed. The worst are its only two of transition metals: Ti(NMe2)4 with NH3 is ten million times too slow, for no known reason, and Fe(CO)4 with H2, which changes spin, 20,000 times too fast. Its 20 activation energies are off by 7 kJ/mol (42%), which missed. In that order CCSD(T), which lacks that Ti case, is off by 6%, 16%, elevenfold, eightfold and 21%. Four more cases have no calculated rate. Nearly all the rates are of silanes and germanes, and none is of Mo, W, Ru, Rh or Ir, nor of an exchange between centres, a silylation, an addition to an oxo or a transfer of O."], "members": [{"member": "AlF3 + HBr → AlBrF2 + HF", "note": "Its own record has doubts.", "ωB97M-V": 25.8, "PW6B95-D3(BJ)": 24.9, "PBE0-D3(BJ)": 19.3, "r²SCAN-D4": 27.1}, {"member": "GaF3 + HBr → GaBrF2 + HF", "ωB97M-V": -44.5, "PW6B95-D3(BJ)": -46.7, "PBE0-D3(BJ)": -50.1, "r²SCAN-D4": -42.9}, {"member": "HfF4 + HBr → HfBrF3 + HF", "ωB97M-V": 25.6, "PW6B95-D3(BJ)": 22.5, "PBE0-D3(BJ)": 19.2, "r²SCAN-D4": 26.5}, {"member": "InF3 + HBr → InBrF2 + HF", "ωB97M-V": -79.2, "PW6B95-D3(BJ)": -83.2, "PBE0-D3(BJ)": -85.8, "r²SCAN-D4": -76.9}, {"member": "IrF6 + HBr → IrBrF5 + HF (IrF6 as a quartet) (IrBrF5 as a quartet)", "note": "Its own record has doubts.", "ωB97M-V": -42.9, "PW6B95-D3(BJ)": -59.8, "PBE0-D3(BJ)": -57.4, "r²SCAN-D4": -47.4}, {"member": "MoF6 + HBr → MoBrF5 + HF", "note": "Its own record has doubts.", "ωB97M-V": 39.0, "PW6B95-D3(BJ)": 22.2, "PBE0-D3(BJ)": 22.6, "r²SCAN-D4": 30.8}, {"member": "NbF5 + HBr → NbBrF4 + HF", "ωB97M-V": 35.8, "PW6B95-D3(BJ)": 26.7, "PBE0-D3(BJ)": 25.5, "r²SCAN-D4": 32.8}, {"member": "PtF6 + HBr → PtBrF5 + HF (PtF6 as a triplet) (PtBrF5 as a triplet)", "note": "Its own record has doubts.", "ωB97M-V": -141.7, "PW6B95-D3(BJ)": -129.0, "PBE0-D3(BJ)": -121.9, "r²SCAN-D4": -99.7}, {"member": "RhF6 + HBr → RhBrF5 + HF (RhF6 as a quartet) (RhBrF5 as a quartet)", "note": "Its own record has doubts.", "ωB97M-V": -120.7, "PW6B95-D3(BJ)": -99.1, "PBE0-D3(BJ)": -85.5, "r²SCAN-D4": -52.6}, {"member": "RuF5 + HBr → RuBrF4 + HF (RuF5 as a quartet) (RuBrF4 as a quartet)", "note": "Its own record has doubts.", "ωB97M-V": -81.8, "PW6B95-D3(BJ)": -92.3, "PBE0-D3(BJ)": -89.7, "r²SCAN-D4": -76.8}, {"member": "RuOF4 + HBr → RuOBrF3 + HF", "note": "Its own record has doubts.", "ωB97M-V": -52.8, "PW6B95-D3(BJ)": -62.8, "PBE0-D3(BJ)": -61.9, "r²SCAN-D4": -48.9}, {"member": "SiF4 + HBr → SiBrF3 + HF", "ωB97M-V": 64.6, "PW6B95-D3(BJ)": 64.4, "PBE0-D3(BJ)": 58.1, "r²SCAN-D4": 67.5}, {"member": "TaF5 + HBr → TaBrF4 + HF", "ωB97M-V": 38.1, "PW6B95-D3(BJ)": 31.1, "PBE0-D3(BJ)": 29.1, "r²SCAN-D4": 37.3}, {"member": "TiF4 + HBr → TiBrF3 + HF", "ωB97M-V": 33.6, "PW6B95-D3(BJ)": 26.7, "PBE0-D3(BJ)": 25.3, "r²SCAN-D4": 30.2}, {"member": "WF6 + HBr → WBrF5 + HF", "note": "Its own record has doubts.", "ωB97M-V": 51.2, "PW6B95-D3(BJ)": 38.6, "PBE0-D3(BJ)": 37.3, "r²SCAN-D4": 45.8}, {"member": "WOF4 + HBr → WOBrF3 + HF", "ωB97M-V": 32.0, "PW6B95-D3(BJ)": 23.6, "PBE0-D3(BJ)": 21.6, "r²SCAN-D4": 31.4}, {"member": "ZrF4 + HBr → ZrBrF3 + HF", "ωB97M-V": 27.5, "PW6B95-D3(BJ)": 23.0, "PBE0-D3(BJ)": 20.1, "r²SCAN-D4": 26.8}], "agreement": {"margin": 4.0, "all methods": {"on_each_member's_sign": {"agree": 17, "disagree": 0}, "on_each_pair's_order": {"agree": 107, "disagree": 3, "too_close_to_tell": 26}}, "PW6B95-D3(BJ) against ωB97M-V": {"on_each_member's_sign": {"agree": 17, "disagree": 0}, "on_each_pair's_order": {"agree": 112, "disagree": 1, "too_close_to_tell": 23}, "mean_difference": -4.64, "mean_absolute_difference_as_percent_of_the_mean_size": 15.7, "mean_absolute_difference_in_changes_between_members_as_percent_of_their_mean_size": 14.2}, "PBE0-D3(BJ) against ωB97M-V": {"on_each_member's_sign": {"agree": 17, "disagree": 0}, "on_each_pair's_order": {"agree": 114, "disagree": 1, "too_close_to_tell": 21}, "mean_difference": -4.93, "mean_absolute_difference_as_percent_of_the_mean_size": 20.7, "mean_absolute_difference_in_changes_between_members_as_percent_of_their_mean_size": 15.3}, "r²SCAN-D4 against ωB97M-V": {"on_each_member's_sign": {"agree": 17, "disagree": 0}, "on_each_pair's_order": {"agree": 114, "disagree": 2, "too_close_to_tell": 20}, "mean_difference": 5.96, "mean_absolute_difference_as_percent_of_the_mean_size": 16.5, "mean_absolute_difference_in_changes_between_members_as_percent_of_their_mean_size": 21.9}}}, {"quantity": "the enthalpy of the fastest path's highest saddle over the free reactants at 298 K, in kJ/mol", "methods_and_checks": ["Single points in def2-TZVPD in PySCF, on ωB97X-D3(BJ) structures (or in a few cases ωB97X-V's) that the learned potential OrbMol-v2 proposed, with harmonic thermal terms. Each is one reaction of free molecules in the gas, which was listed by rule, and the pair may react faster in another way. Against measurements on small molecules, ωB97M-V missed three of our five marks. Its reaction enthalpies are off by 7 kJ/mol on average (8%) in 27 cases with no transition metal, which passed, and by 20 (24%) in 14 with one, which missed. Its 16 rates of abstraction are off threefold on average, which passed. Its 12 other rates are off twentyfold, and their changes between like cases by 106%, which missed. The worst are its only two of transition metals: Ti(NMe2)4 with NH3 is ten million times too slow, for no known reason, and Fe(CO)4 with H2, which changes spin, 20,000 times too fast. Its 20 activation energies are off by 7 kJ/mol (42%), which missed. In that order CCSD(T), which lacks that Ti case, is off by 6%, 16%, elevenfold, eightfold and 21%. Four more cases have no calculated rate. Nearly all the rates are of silanes and germanes, and none is of Mo, W, Ru, Rh or Ir, nor of an exchange between centres, a silylation, an addition to an oxo or a transfer of O."], "members": [{"member": "AlF3 + HBr → AlBrF2 + HF", "note": "Its own record has doubts.", "ωB97M-V": -20.0, "PW6B95-D3(BJ)": -21.8, "PBE0-D3(BJ)": -31.3, "r²SCAN-D4": -37.0}, {"member": "HfF4 + HBr → HfBrF3 + HF", "ωB97M-V": 13.0, "PW6B95-D3(BJ)": 14.8, "PBE0-D3(BJ)": 6.6, "r²SCAN-D4": -0.3}, {"member": "MoF6 + HBr → MoBrF5 + HF", "note": "Its own record has doubts.", "ωB97M-V": 94.6, "PW6B95-D3(BJ)": 87.0, "PBE0-D3(BJ)": 84.9, "r²SCAN-D4": 76.7}, {"member": "NbF5 + HBr → NbBrF4 + HF", "ωB97M-V": 28.8, "PW6B95-D3(BJ)": 30.1, "PBE0-D3(BJ)": 23.6, "r²SCAN-D4": 16.8}, {"member": "PtF6 + HBr → PtBrF5 + HF (PtF6 as a triplet) (PtBrF5 as a triplet)", "note": "Its own record has doubts.", "ωB97M-V": -93.6, "PW6B95-D3(BJ)": -67.9, "PBE0-D3(BJ)": -51.1, "r²SCAN-D4": -8.4}, {"member": "RhF6 + HBr → RhBrF5 + HF (RhF6 as a quartet) (RhBrF5 as a quartet)", "note": "Its own record has doubts.", "ωB97M-V": -105.9, "PW6B95-D3(BJ)": -78.2, "PBE0-D3(BJ)": -58.2, "r²SCAN-D4": 5.1}, {"member": "RuF5 + HBr → RuBrF4 + HF (RuF5 as a quartet) (RuBrF4 as a quartet)", "note": "Its own record has doubts.", "ωB97M-V": -55.9, "PW6B95-D3(BJ)": -57.2, "PBE0-D3(BJ)": -63.3, "r²SCAN-D4": -72.8}, {"member": "RuOF4 + HBr → RuOBrF3 + HF", "note": "Its own record has doubts.", "ωB97M-V": 41.6, "PW6B95-D3(BJ)": 36.4, "PBE0-D3(BJ)": 33.6, "r²SCAN-D4": 20.9}, {"member": "SiF4 + HBr → SiBrF3 + HF", "ωB97M-V": 159.0, "PW6B95-D3(BJ)": 157.7, "PBE0-D3(BJ)": 148.7, "r²SCAN-D4": 144.9}, {"member": "TaF5 + HBr → TaBrF4 + HF", "ωB97M-V": 20.0, "PW6B95-D3(BJ)": 22.1, "PBE0-D3(BJ)": 15.5, "r²SCAN-D4": 9.3}, {"member": "TiF4 + HBr → TiBrF3 + HF", "ωB97M-V": 53.2, "PW6B95-D3(BJ)": 52.1, "PBE0-D3(BJ)": 44.0, "r²SCAN-D4": 35.4}, {"member": "WF6 + HBr → WBrF5 + HF", "note": "Its own record has doubts.", "ωB97M-V": 111.8, "PW6B95-D3(BJ)": 105.5, "PBE0-D3(BJ)": 102.2, "r²SCAN-D4": 93.9}, {"member": "WOF4 + HBr → WOBrF3 + HF", "ωB97M-V": 45.8, "PW6B95-D3(BJ)": 46.6, "PBE0-D3(BJ)": 39.9, "r²SCAN-D4": 35.4}, {"member": "ZrF4 + HBr → ZrBrF3 + HF", "ωB97M-V": 16.6, "PW6B95-D3(BJ)": 18.1, "PBE0-D3(BJ)": 9.7, "r²SCAN-D4": 2.7}], "agreement": {"margin": 4.0, "all methods": {"on_each_member's_sign": {"agree": 11, "disagree": 1, "too_close_to_tell": 2}, "on_each_pair's_order": {"agree": 81, "disagree": 6, "too_close_to_tell": 4}}, "PW6B95-D3(BJ) against ωB97M-V": {"on_each_member's_sign": {"agree": 14, "disagree": 0}, "on_each_pair's_order": {"agree": 89, "disagree": 0, "too_close_to_tell": 2}, "mean_difference": 2.59, "mean_absolute_difference_as_percent_of_the_mean_size": 9.9, "mean_absolute_difference_in_changes_between_members_as_percent_of_their_mean_size": 11.8}, "PBE0-D3(BJ) against ωB97M-V": {"on_each_member's_sign": {"agree": 14, "disagree": 0}, "on_each_pair's_order": {"agree": 87, "disagree": 2, "too_close_to_tell": 2}, "mean_difference": -0.3, "mean_absolute_difference_as_percent_of_the_mean_size": 21.5, "mean_absolute_difference_in_changes_between_members_as_percent_of_their_mean_size": 18.5}, "r²SCAN-D4 against ωB97M-V": {"on_each_member's_sign": {"agree": 11, "disagree": 1, "too_close_to_tell": 2}, "on_each_pair's_order": {"agree": 81, "disagree": 6, "too_close_to_tell": 4}, "mean_difference": 0.971, "mean_absolute_difference_as_percent_of_the_mean_size": 44.1, "mean_absolute_difference_in_changes_between_members_as_percent_of_their_mean_size": 38.4}}}]}